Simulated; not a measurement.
{"formula": "K3LiAs2O7", "space_group": "C222_1", "property": "Bader charges", "method": {"name": "r²SCAN, with Bader's analysis of the density", "program": "our DFT code", "known_error": "In our tests on over 100 crystals, our DFT code's and VASP's mean charges of an element differed by 0.01 e in the median, and by about 0.3 e at most, in perchlorates, where our DFT code's match a calculation with all the electrons."}, "notes": ["Sites are numbered by element in the order of the structure's list, and are given only where an element's atoms differ by 0.05 e or more.", "A Bader charge is not an oxidation state: in a salt it's usually smaller, and in an alloy it also counts how the atoms share the space.", "Our own script averages the atoms' charges, and gives any maximum of the density on a bond between two like atoms of a non-metal or metalloid to those atoms.", "The remaining notes are on the crystal's structure and ground state.", "The gap in r²SCAN is typically 20 to 30% too narrow, by our tests."], "values": {"mean_charges_e": {"K": 0.87, "Li": 0.9, "As": 2.76, "O": -1.29}, "charges_of_unlike_sites_e": {"O1": -1.26, "O2": -1.28, "O3": -1.31, "O4": -1.3}, "mean_basin_volumes_Å3": {"K": 19.6, "Li": 3.2, "As": 8.0, "O": 18.0}}, "structure": {"cell": {"a": 6.222, "b": 9.617, "c": 13.626}, "sites": [["K", "4a", 0.1428, 0, 0], ["K", "8c", 0.1247, 0.3407, 0.1246], ["Li", "4b", 0, 0.984, 0.25], ["As", "8c", 0.1401, 0.3114, 0.8479], ["O", "4b", 0, 0.6057, 0.25], ["O", "8c", 0.0276, 0.3191, 0.557], ["O", "8c", 0.1395, 0.0891, 0.3581], ["O", "8c", 0.2001, 0.1486, 0.814]], "relaxed_in": "r²SCAN", "starting_structure": "a guess, made by putting other elements into another crystal's structure, and relaxing or resizing it with learned potentials"}, "ground_state": {"method": "r²SCAN", "program": "our DFT code", "energy_above_hull_meV_per_atom": 0, "magnetic_order": "none"}, "run_times": {"this_property": ["Our DFT code, r²SCAN single point with Bader charges (26 atoms, 96 k-points): 27 s on 16 vCPUs (Intel Xeon)."]}}